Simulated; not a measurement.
{"property": "segregation of a dopant, solute or vacancy to a planar fault", "host": "Si", "host_structure": "diamond-cubic", "fault": "coherent twin boundary on (1 1 1)", "guest": "V on a site of Si, at a charge of +1", "series": ["Guests on sites of Si at the coherent twin boundary on (1 1 1) in diamond-cubic Si"], "definition": "A segregation energy is that of the cell with the guest at a site, less that with it at the reference, 8.3 Å from the fault's middle. A negative one means that the fault binds the guest. The cell has a uniform background of opposite charge, and no free carriers. The record is for this charge alone, which needn't be the stable one.", "method": "r²SCAN, with plane waves and PAW, in a fixed periodic cell of 288 sites, in which the faults lie 19 Å apart and the guest 13.3 Å from its images. The learned potential PET-MAD, which knows no charge, relaxed 24 starts, with the guest or its neighbours pushed off each site. r²SCAN relaxed every atom, from each ideal site, shaken and without symmetry. The plane waves faded out smoothly about a cutoff of 390 eV, with Gaussian smearing of 0.01 eV, and energies are taken to zero width. The k-mesh was 2×2×1, shifted off Γ. The DFT code's search for lower electronic states ran on each final structure, and included magnetic ones. HSE06 and PBEsol repeated the main sites as single points on r²SCAN's structures, at 360 and 360 eV. The structures were scaled by 0.998 for PBEsol, which brings the pure host to that functional's own volume. There is no spin–orbit coupling, and no vibration or temperature. Neighbours are listed out to 2.88 Å, or to 1.22 times the nearest one's distance if that is more.", "known_errors": "No segregation energy has been checked against a measurement. Wider or longer cells moved ten guests' energies by 0.003 eV (3%) on average, and at most by 0.019. A search with about three times the starts, and harder shakes, changed one of 32 cases drawn at random by over 0.01 eV: an interstitial H, by 0.08. None of those guests had a lone pair.", "doubts": ["Some of these results are doubtful; see the notes after them."], "segregation_energy_on_the_site_nearest_the_fault's_middle_eV": {"r2SCAN": 0.02, "HSE06": 0.012, "PBEsol": 0.03}, "agreement": "The methods agree on the sign. They span 0.018, or 87% of their mean size.", "lowest_site_near_the_fault": {"height_ang": -1.98, "segregation_energy_eV": {"r2SCAN": -0.014, "HSE06": -0.019, "PBEsol": 0.0}}, "sites": [{"height_ang": -1.19, "segregation_energy_eV": {"r2SCAN": 0.02, "HSE06": 0.012, "PBEsol": 0.03}, "r2SCAN": {"without_the_guest": {"stacking": "hexagonal", "neighbours_ang": "3 Si at 2.358, 1 Si at 2.376", "bader_charge_e": -0.01}, "neighbours_ang": "2 Si at 2.437, 2 Si at 2.449", "move_off_the_site_ang": 0.03, "bader_charge_e": 0.93, "moment_muB": 1.3, "gap_on_a_mesh_that_misses_the_band_edges_eV": 0.0}}, {"height_ang": -1.98, "segregation_energy_eV": {"r2SCAN": -0.014, "HSE06": -0.019, "PBEsol": 0.0}, "r2SCAN": {"without_the_guest": {"stacking": "cubic", "neighbours_ang": "4 Si at 2.358", "bader_charge_e": 0.01}, "neighbours_ang": "3 Si at 2.442, 1 Si at 2.454", "move_off_the_site_ang": 0.06, "bader_charge_e": 0.94, "moment_muB": 1.31, "gap_on_a_mesh_that_misses_the_band_edges_eV": 0.0}}, {"height_ang": -4.33, "segregation_energy_eV": {"r2SCAN": 0.017}, "r2SCAN": {"without_the_guest": {"stacking": "cubic", "neighbours_ang": "4 Si at 2.357", "bader_charge_e": 0.01}, "neighbours_ang": "4 Si at 2.438", "move_off_the_site_ang": 0.01, "bader_charge_e": 0.93, "moment_muB": 1.24, "gap_on_a_mesh_that_misses_the_band_edges_eV": 0.0}}, {"height_ang": -5.12, "segregation_energy_eV": {"r2SCAN": 0.015}, "r2SCAN": {"without_the_guest": {"stacking": "cubic", "neighbours_ang": "4 Si at 2.357", "bader_charge_e": 0.0}, "neighbours_ang": "4 Si at 2.439", "move_off_the_site_ang": 0.0, "bader_charge_e": 0.93, "moment_muB": 1.25, "gap_on_a_mesh_that_misses_the_band_edges_eV": 0.0}}, {"height_ang": -7.47, "segregation_energy_eV": {"r2SCAN": 0.003}, "r2SCAN": {"without_the_guest": {"stacking": "cubic", "neighbours_ang": "4 Si at 2.357", "bader_charge_e": 0.0}, "neighbours_ang": "4 Si at 2.439", "move_off_the_site_ang": 0.0, "bader_charge_e": 0.92, "moment_muB": 1.23, "gap_on_a_mesh_that_misses_the_band_edges_eV": 0.0}}, {"height_ang": 8.26, "role": "the reference", "stands_at_eV": 0.0, "r2SCAN": {"without_the_guest": {"stacking": "cubic", "neighbours_ang": "4 Si at 2.357", "bader_charge_e": 0.0}, "neighbours_ang": "4 Si at 2.439", "move_off_the_site_ang": 0.0, "bader_charge_e": 0.92, "moment_muB": 1.23, "gap_on_a_mesh_that_misses_the_band_edges_eV": 0.0}}], "clean_fault_r2SCAN": {"energy_mJ_per_m2": 18.7, "expansion_along_the_normal_ang": 0.017, "volume_for_each_site_ang3": 20.19}, "perfect_crystal_r2SCAN": {"space_group": "Fd-3m (227)", "unstrained_cell_to_which_the_indices_refer": {"a_ang": 5.444, "b_ang": 5.444, "c_ang": 5.444, "alpha": 90.0, "beta": 90.0, "gamma": 90.0}, "bulk_modulus_at_fixed_shape_and_sites_GPa": 97, "unstrained_gap_eV": 0.77}, "structures_r2SCAN": {"about": "The atoms are those nearest the guest, in Å from it, with z along the fault's normal.", "cell_ang": [[11.55, -6.668, 0.0], [0.0, 13.336, 0.0], [0.0, 0.0, 37.755]], "at_a_height_of_-1.19_ang": ["V 0.000 0.000 0.000", "Si -1.986 1.144 -0.825", "Si 0.026 -0.014 2.438", "Si 0.047 -2.298 -0.844", "Si 2.017 1.108 -0.842", "Si 1.943 3.316 -0.009", "Si -1.901 -3.344 -0.010", "Si -1.917 3.345 -0.009", "Si -1.901 1.093 -3.175", "Si -3.858 -0.016 -0.008", "Si -1.915 1.106 3.167", "Si 0.023 -2.249 3.173", "Si 1.961 1.107 3.174", "Si 1.965 -3.368 -0.011", "Si 3.900 -0.021 -0.009", "Si 1.966 1.096 -3.188", "Si 0.030 -2.258 -3.189"], "at_the_reference": ["V 0.000 0.000 0.000", "Si -0.002 -2.306 -0.793", "Si 0.000 -0.030 2.439", "Si 1.979 1.163 -0.827", "Si -1.979 1.161 -0.826", "Si 0.000 2.222 3.138", "Si 3.849 -0.008 0.003", "Si -0.004 -2.217 -3.149", "Si -3.852 -0.008 0.003", "Si 1.934 3.360 -0.005", "Si -1.938 3.360 -0.005", "Si 1.938 -3.360 0.006", "Si -1.941 -3.360 0.006", "Si 1.932 1.125 -3.173", "Si -1.940 -1.132 3.167", "Si 1.940 -1.133 3.167", "Si -1.940 1.125 -3.172"]}, "notes_on_the_results": {"doubts": ["In HSE06 the DFT code warned of excitonic_instability. That is a numerical caution on a cell with little or no gap, and not a finding.", "At some sites the cell has almost no gap, so a level is partly filled, and the guest needn't have the cell's charge.", "The cell has no gap at any site in r²SCAN, so this may be a neutral V beside a hole in the valence band."]}, "run_times": ["r²SCAN relaxation of the perfect crystal, in the DFT code (2 atoms): 6 s on 8 vCPUs (AMD EPYC).", "r²SCAN relaxation of a fault, with single points of it and of the perfect crystal, in the DFT code (24 atoms): 32 s on 16 vCPUs (AMD EPYC).", "a search of a guest's sites and forms on the learned potential PET-MAD (288 atoms): 152 s on 16 vCPUs (AMD EPYC).", "r²SCAN runs of the wide cell without a guest, in the DFT code, 2 runs (288 atoms): 38 to 71 s each on 16 vCPUs (AMD EPYC, AMD EPYC 9755).", "r²SCAN relaxation and single point of a guest at one site, in the DFT code, 6 runs (288 atoms): 3,144 to 6,648 s each on 16 vCPUs (AMD EPYC, Intel Xeon).", "HSE06 single points on r²SCAN's structures, in the DFT code (288 atoms): 485 s on one H100.", "PBEsol search for the perfect crystal's volume, in the DFT code (2 atoms): 4 s on 8 vCPUs (AMD EPYC).", "PBEsol single points on r²SCAN's structures, in the DFT code, 3 runs (288 atoms): 1,083 to 1,499 s each on 16 vCPUs (AMD EPYC 9755, Intel Xeon 6975P-C)."]}